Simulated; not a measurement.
{"formula": "K2SnBr4", "space_group": "P2_12_12", "property": "Bader charges", "method": {"name": "r²SCAN+rVV10, with Bader's analysis of the density", "program": "our DFT code", "known_error": "In our tests on over 100 crystals, our DFT code's and VASP's mean charges of an element differed by 0.01 e in the median, and by about 0.3 e at most, in perchlorates, where our DFT code's match a calculation with all the electrons."}, "notes": ["A Bader charge is not an oxidation state: in a salt it's usually smaller, and in an alloy it also counts how the atoms share the space.", "Our own script averages the atoms' charges, and gives any maximum of the density on a bond between two like atoms of a non-metal or metalloid to those atoms.", "The values leave out spin–orbit coupling.", "The remaining notes are on the crystal's structure and ground state.", "The gap of a halide in r²SCAN+rVV10 is typically 25 to 35% too narrow, by our tests."], "structure": {"cell": {"a": 8.145, "b": 13.077, "c": 4.55}, "sites": [["K", "4c", 0.0895, 0.3172, 0.0005], ["Sn", "2a", 0, 0, 0.5141], ["Br", "4c", 0.1322, 0.7913, 0.5027], ["Br", "4c", 0.2342, 0.0502, 0.9867]], "relaxed_in": "r²SCAN+rVV10", "starting_structure": "a guess, made by putting other elements into another crystal's structure, and relaxing or resizing it with learned potentials"}, "values": {"mean_charges_e": {"K": 0.85, "Sn": 1.2, "Br": -0.72}, "mean_basin_volumes_Å3": {"K": 21.5, "Sn": 24.1, "Br": 41.3}}, "ground_state": {"method": "r²SCAN+rVV10", "program": "our DFT code", "energy_above_hull_meV_per_atom": 11, "magnetic_order": "none"}, "notes_on_the_results": {"notes": ["The basins leave out 4% of the cell, where the density is under 0.001 electrons per bohr³.", "The remaining notes are on the crystal's structure and ground state.", "The crystal's relaxation began in space group P2 with 14 atoms in the primitive cell, and ended within 0.03 Å of the higher symmetry of space group P2_12_12."]}, "run_times": {"this_property": ["Our DFT code, r²SCAN+rVV10 single point with Bader charges (14 atoms, 96 k-points): 25 s on 16 vCPUs (Intel Xeon)."]}}